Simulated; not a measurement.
{"film": "amorphous Ga–Zn oxide (Ga:Zn = 1:2)", "defect": "one F in place of an O", "series": "F atoms in place of O in amorphous Ga–Zn oxide (Ga:Zn = 1:2), from site to site", "method": "Plane-wave PAW DFT in our DFT code, at the one k-point (¼, ¼, ¼) and at the film's own fixed lattice. r²SCAN found the structures, with the middle of a smooth cutoff at 330 eV in the searches and then at 540 eV. HSE06, DD-PBE0 and HISS are single points at those structures, at 510 eV. DD-PBE0 has 1/ε∞ = 0.302 of exact exchange, by the film's calculated ε∞, and HISS is a double range-separated hybrid. An even number of electrons was relaxed without spin, and then tested for a lower magnetic state in r²SCAN, but not in the hybrids. \"HSE06, relaxed\" is no single point, but has each structure converged again in HSE06. At each charge DFT relaxed starting structures about the site. Where a first round of those gave a form of the wanted sort, with an even number of electrons, a learned potential proposed more. The lowest form of that sort was taken, which needn't be the lowest in the cell. Where hops were searched, it then settled, step by step, into any lower minimum that it reaches with its charge kept, either over less than 0.2 eV or, if that minimum is no hop away, by a way no higher than its lowest hop. The film wasn't annealed about it. At +1 it's the ion F⁻ at the chosen O's site, or within 2.5 Å of it. At −1, r²SCAN searched for a form that traps two further electrons on metals, of which one lies within 4.2 Å of that site or of the ion. Where there is none, or the level (+1/−1) lies over the conduction edge, it's a shallow donor as far as this search shows, and any such trap is at most metastable. Its starts had the ion at or beside its site, so that form and level are for an ion that has had no time to diffuse away. Parting into a neutral vacancy and a distant ion is often lower, and is estimated apart, where both were calculated. That adds the vacancy's formation energy to that of the added ion that is its cell's lowest in r²SCAN, with no interaction or barrier. Charge 0 wasn't searched, since all three traps of one electron that we tested gave it to the band in a larger cell. A hop moves the defect by over 1.5 Å, or changes which anions are bonded to each other. It keeps its charge all the way, and in r²SCAN has a barrier back of at least 0.15 eV. Ways on which the charge leaves for a band weren't aimed at, and don't count. A move of under 2.5 Å counts only if the ion both loses a metal and gains one. Changing places with an O was hardly searched. A hop may only cross the void that it's in, and leaving that can take several times as much, so the lowest doesn't show how mobile it is. Its hops were aimed at places between the film's atoms. Most leave its own site vacant, though an O may move in. Those by way of a second vacancy, which may be far lower, weren't searched. A hop's barrier is r²SCAN's highest saddle over the start, with no zero-point energy or correction for images. Where it has several, those within 0.1 eV of that one were tested too, and some lower ones, as where its prefactor is large. Its rate adds the waiting time over any of them that lengthens the wait by a quarter or more in some method. An untested one may still be the slowest. A rate is along that one way, and counts no time in any minimum but the start. A hop's end may fall further. A single hop may be undone, so these aren't the activation energies of diffusion. Climbing-image nudged elastic bands (NEBs) ran towards the likeliest neighbouring minima. A saddle was sought at each hump, and any that converged was relaxed down both sides, until saddles, or NEBs with no hump, joined the two ends, or a few rounds had run. The lowest hops found are given, with each sort of end in turn. Rates are from harmonic transition-state theory with quantum modes and no thermal expansion, times Skodje and Truhlar's tunnelling factor for a parabolic barrier. A prefactor is one saddle's rate divided by exp(−barrier/kT), so it includes the zero-point energy, which the barrier leaves out. Every method's rate has r²SCAN's prefactor, in which any other mode within 15 cm⁻¹ of zero counts as 15. The modes are the whole cell's, at the lower cutoff. Structures and charges are r²SCAN's. A way that was still unjoined after a few rounds of NEBs was dropped, unless those put it under every joined hop, in which case more were run. In, Ga and Zn count as bonded to O, F or N within 2.65, 2.35 and 2.5 Å, and to Cl within 0.35 more. Two anions are bonded within 2.1 Å, or 2.3 with Cl. A metal's count of O leaves out an added O₂. Its bond to O is broken or made if it passes that length by 0.15 Å on both sides.", "film's_making": "The film is modelled by 7 cubic, periodic and stoichiometric cells of 156 atoms, with no surface and no hydrogen of their own. A learned potential cooled each from a melt, at 30 K/ps from 1,900 to 700 K, at no pressure. Most compositions were cooled more slowly, but those like this one then tend to crystallise. 1 more of this film's cells was dropped for beginning to crystallise. r²SCAN relaxed the cells to zero pressure, though a cube keeps a shear stress of about 1 GPa, and aged them: it put a vacancy (neutral, and +2) or a proton at each O, or a hydride beside each metal atom, relaxed, undid that and relaxed again, and kept any form that was over 0.04 eV lower with no O–O or metal–metal bond. A wider search can still find lower ones. A sputtered or ALD film isn't made so, and its structure may differ.", "known_errors": "At 14 sites of seven such defects in two compositions, r²SCAN's search was repeated with about twice the starts and paths. Two, of F and Cl in an O's place, found lower starts and hadn't ended. Of the others' 14 lowest barriers, eight stayed within 0.05 eV, and six fell, by 3 to 23%, so a lower hop is often missed. Converged again in cells four times as large, in r²SCAN at the lower cutoff, 13 barriers moved by 0.06 eV (root mean square; 4% of their mean), and one of them by about 20%. Another, which moves 26 atoms, didn't converge there. At the same structures, 94 r²SCAN barriers, none of them O₂'s, differed in VASP by 0.05 eV (root mean square; 4% of their mean), and the oxide ion's by 9%. Against the RPA at the same structures, 131 barriers of F, Cl, N₂ and the oxide ion differed by 8% in r²SCAN, 4% in HSE06, 5% in DD-PBE0 and 14% in HISS (root mean squares, over their mean of 1.3 eV). These defects' prefactors weren't tested, and nor was the harmonic approximation.", "lab_check": "We know of no measured barrier or rate that is surely this defect's, so these values are unchecked.", "cell": {"atoms": "Ga24 Zn48 O84", "side_Å": 12.45, "film's_density_g/cm³": 5.14}, "site": "cell 2, site 131 (Ga2Zn), an O that was chosen at random, apart from its cell's others", "charges": [{"charge": "+1", "start": {"it_is": "a fluoride ion", "its_anions": [{"atom": "F", "its_metals_(and_how_many_O_each_has)": "Ga at 1.90 Å (3 O), Zn at 2.10 Å (4 O), Zn at 2.27 Å (4 O)", "Bader_charge_e": -0.79}]}, "search": "36 relaxations at neighbouring places, 21 NEBs and 22 saddles, some of which may be the same", "hops": [{"hop": "F moves to another place", "its_move_Å": 2.44, "its_metals": {"kept": "Ga", "lost": "Zn2", "gained": "Zn2"}, "from_its_site_at_the_start_and_the_end_Å": [0.2, 2.3], "an_O_ends_within_1_Å_of_where_it_was": true, "saddles_on_the_way": 2, "film's_change": {"furthest_move": "O by 2.95 Å", "move_over_0.5_Å": "4 O, 1 F, 1 Zn and 1 Ga", "bonds_broken": "1 Ga–O and 5 Zn–O", "bonds_made": "1 Ga–O and 4 Zn–O"}, "saddle": {"its_unstable_mode_moves_most": "O", "its_anions": [{"atom": "F", "its_metals_(and_how_many_O_each_has)": "Ga at 1.88 Å (3 O), Zn at 2.24 Å (4 O), Zn at 2.29 Å (4 O)", "Bader_charge_e": -0.8}], "moving_O's_metals": "Ga at 1.79 Å (3 O), Zn at 1.90 Å (4 O), Zn at 1.95 Å (4 O)", "atoms_within_3.5_Å_of_the_moving_O_xyz": "O 0.00 0.00 0.00; Ga -0.09 -1.45 -1.04; Zn 1.70 0.85 0.04; Zn -0.91 0.91 1.46; O -0.85 -1.13 2.38; O 1.98 0.35 1.95; O 0.35 -0.86 -2.66; O -2.21 1.90 0.47; Ga 1.09 -1.13 2.56; Zn -0.07 1.14 -2.80; O 1.44 1.98 -1.79; F 1.17 -2.77 -0.59; O -1.50 -2.60 -0.66; Zn -2.20 -2.09 1.11; O -0.15 2.25 2.58", "imaginary_wavenumber_cm⁻¹": 34}, "end": {"it_is": "a fluoride ion", "its_anions": [{"atom": "F", "its_metals_(and_how_many_O_each_has)": "Ga at 1.91 Å (3 O), Zn at 2.26 Å (4 O), Zn at 2.27 Å (4 O)", "Bader_charge_e": -0.81}]}, "end_over_the_start_eV": {"r²SCAN": 1.18, "HSE06": 1.18, "DD-PBE0": 1.17, "HISS": 1.18, "HSE06, relaxed": 1.18}, "barrier_eV": {"r²SCAN": 1.84, "HSE06": 1.89, "DD-PBE0": 1.92, "HISS": 2.02}, "barrier's_range_across_methods": {"eV": 0.18, "percent_of_their_mean": 9}, "zero-point_change_eV": -0.03, "other_saddles_that_slow_it": [{"over_r²SCAN's_highest_eV": {"r²SCAN": -0.05, "HSE06": -0.02, "DD-PBE0": 0.02, "HISS": 0.1}, "imaginary_wavenumber_cm⁻¹": 67, "zero-point_change_eV": -0.06, "prefactor_THz": {"100 °C": 120.0, "250 °C": 93.0, "400 °C": 85.0}}], "rates": {"100 °C": {"prefactor_THz": 90.0, "log10_of_the_rate_per_second": {"r²SCAN": -10.9, "HSE06": -11.8, "DD-PBE0": -12.3, "HISS": -14.6}, "range_in_decades": 3.6}, "250 °C": {"prefactor_THz": 87.0, "log10_of_the_rate_per_second": {"r²SCAN": -3.9, "HSE06": -4.5, "DD-PBE0": -4.9, "HISS": -6.5}, "range_in_decades": 2.6}, "400 °C": {"prefactor_THz": 85.0, "log10_of_the_rate_per_second": {"r²SCAN": 0.0, "HSE06": -0.5, "DD-PBE0": -0.8, "HISS": -2.0}, "range_in_decades": 2.0}}, "notes": ["At the saddle, a run in relaxed HSE06 failed.", "Its rates count the other saddle given too, while the barrier and the prefactor beside them are those of r²SCAN's highest alone. A height over it is from single points at both saddles, as the search left them, with spin tested only at a narrow gap."]}], "barriers_of_the_other_hops_that_were_found,_in_r²SCAN_at_the_lower_cutoff_eV": [1.92, 2.58, 2.68, 2.88, 2.97, 3.34], "notes": ["While its hops were searched, it settled 0.15 eV under the first search's lowest form, in r²SCAN, and they start from there."]}], "note_on_the_runs": "A run of rough relaxations has up to four, with the time of all and the steps of the longest.", "run_times": ["rough r²SCAN relaxations of a search, in our DFT code, 10 runs (156 atoms): 188 to 1,686 s each on 4 vCPUs (AMD EPYC, AMD EPYC 9755, Intel Xeon).", "rough r²SCAN bands, with their saddles and descents, in our DFT code, 21 runs (156 atoms): 232 to 4,030 s each on 4 vCPUs (AMD EPYC, Intel Xeon).", "r²SCAN saddle search and single point, in our DFT code (156 atoms): 696 s on 8 vCPUs (Intel Xeon).", "single points in HSE06, DD-PBE0, HISS, with the search for lower states, in our DFT code, 2 runs (156 atoms): 41 to 50 s each on one H100.", "r²SCAN relaxation and single point, in our DFT code (156 atoms): 588 s on 8 vCPUs (Intel Xeon).", "HSE06 relaxation and single point, in our DFT code (156 atoms): 27 s on one H100.", "the whole cell's rough r²SCAN force constants, by finite differences, in our DFT code, 3 runs (156 atoms): 157 to 180 s each on one H100.", "single points in r²SCAN, HSE06, DD-PBE0, HISS, with the search for lower states, in our DFT code, 2 runs (156 atoms): 43 to 61 s each on one H100."]}